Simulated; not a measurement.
{"material": "amorphous Si₁₀As₆Te₆₂.₂Se₂₁.₈", "family": "chalcogenide glasses", "design": {"Ge": 0, "As": 6, "Sb": 0, "Si": 10, "Ga": 0, "chalcogens": {"Te": 74, "Se": 26}}, "nominal_atomic_percent": {"Si": 10, "As": 6, "Te": 62.16, "Se": 21.84}, "method": "One small cell of this glass, which a learned potential quenched from the melt. r²SCAN-D3 in the DFT code relaxed the atoms without spin, in a cell whose volume the potential had set, and HSE06 was run on the result. A gap lies between a cell's highest filled and lowest empty levels at Γ. The gap without tail states leaves about four orbitals per hundred atoms out of each band. The formation energy is from the elements' crystals, with no correction. The quench is many orders of magnitude faster than any real melt's, and the glass has no hydrogen or pores, so a deposited film may be denser or lighter. This composition may crystallise or unmix when it is really melted. In tests r²SCAN-D3 lowered the potential's resting cells by 20 to 75 meV/atom, so the potential's structures are approximate.", "check_against_measurements": "None of these values has been checked against measurements.", "atoms_in_the_cell": {"As": 4, "Se": 17, "Si": 8, "Te": 48}, "shows_crystalline_order": false, "formation_energy_ev_per_atom": -0.011, "r2scan_gap_ev": 0.364, "r2scan_gap_without_tail_states_ev": 1.244, "hse06_gap_ev": 0.587, "hse06_gap_without_tail_states_ev": 1.654, "relaxation": {"converged": true, "steps": 17, "energy_change_ev": -3.322, "largest_force_left_ev_per_angstrom": 0.055}, "structure_from_the_learned_potential": {"cubic_cell_side_angstrom": 13.899, "positions_angstrom": {"As": [[8.041, 10.631, 6.942], [10.977, 12.285, 11.754], [3.529, 3.992, 9.21], [3.274, 13.289, 11.376]], "Se": [[5.656, 13.424, 7.922], [7.527, 13.231, 4.548], [2.313, 1.267, 7.798], [7.212, 9.089, 5.234], [4.88, 6.38, 3.967], [6.15, 8.665, 12.322], [8.274, 5.62, 13.551], [5.433, 2.599, 6.301], [7.043, 8.485, 1.795], [8.649, 2.055, 8.056], [3.937, 10.481, 0.992], [11.036, 4.041, 7.155], [9.885, 8.702, 12.989], [8.722, 11.66, 11.196], [3.841, 6.75, 0.47], [13.861, 6.364, 11.65], [2.895, 7.816, 8.924]], "Si": [[6.416, 1.669, 8.16], [3.138, 6.89, 2.645], [4.193, 0.708, 6.604], [5.153, 8.641, 0.489], [7.849, 7.89, 13.641], [6.135, 7.966, 6.911], [10.146, 6.469, 12.541], [12.283, 5.742, 13.19]], "Te": [[12.68, 6.998, 1.437], [13.051, 3.169, 8.494], [3.202, 10.885, 10.317], [1.322, 5.112, 2.912], [13.782, 8.328, 4.526], [1.722, 2.769, 10.757], [7.45, 5.954, 7.69], [11.085, 4.896, 2.604], [9.857, 2.281, 13.272], [10.035, 12.967, 4.245], [0.869, 5.155, 7.29], [13.893, 0.74, 2.39], [6.279, 9.731, 8.681], [10.639, 13.62, 0.146], [1.841, 4.075, 13.199], [12.926, 1.927, 4.706], [0.626, 13.237, 7.269], [2.085, 3.664, 5.121], [10.066, 9.181, 7.884], [10.29, 2.167, 3.849], [3.815, 7.17, 6.328], [12.496, 3.217, 13.381], [6.854, 13.78, 2.131], [10.014, 13.682, 7.935], [10.164, 5.811, 10.142], [5.34, 12.724, 12.932], [5.624, 2.737, 10.319], [0.333, 9.21, 7.138], [7.128, 2.614, 2.402], [1.378, 13.313, 13.277], [7.891, 4.799, 5.213], [10.006, 10.185, 3.545], [12.292, 6.089, 6.015], [12.316, 7.552, 9.9], [13.774, 12.03, 3.348], [0.472, 10.501, 10.295], [3.991, 6.239, 10.536], [9.592, 6.691, 4.107], [5.762, 3.264, 0.086], [3.654, 13.463, 4.443], [0.296, 10.787, 13.064], [2.277, 9.266, 2.847], [3.33, 2.116, 0.654], [2.453, 11.538, 6.059], [11.591, 0.41, 10.11], [12.0, 10.74, 1.664], [7.37, 13.854, 11.431], [12.023, 11.021, 7.208]]}}, "structure_relaxed_by_dft": {"cubic_cell_side_angstrom": 13.899, "positions_angstrom": {"As": [[8.011, 10.663, 6.984], [10.952, 12.25, 11.803], [3.491, 3.971, 9.572], [3.367, 13.312, 11.201]], "Se": [[5.729, 13.42, 8.101], [7.286, 13.185, 4.45], [2.445, 1.369, 7.638], [6.792, 9.452, 5.254], [5.314, 6.347, 4.03], [5.95, 8.963, 12.411], [8.011, 5.625, 12.336], [5.512, 2.688, 6.615], [7.498, 7.803, 1.4], [8.646, 2.064, 8.775], [4.66, 10.279, 1.915], [11.282, 3.4, 6.673], [9.717, 8.682, 12.144], [8.735, 11.787, 11.042], [3.899, 6.843, 0.571], [13.795, 6.692, 12.441], [2.984, 7.729, 8.968]], "Si": [[6.45, 1.672, 8.46], [3.497, 6.814, 2.832], [4.383, 0.675, 6.637], [5.415, 8.531, 0.71], [7.799, 7.806, 13.048], [6.071, 8.185, 6.994], [10.081, 6.44, 11.864], [11.837, 5.906, 13.317]], "Te": [[11.775, 6.909, 1.72], [13.202, 3.146, 8.299], [3.126, 10.874, 10.173], [1.482, 5.228, 2.945], [13.811, 8.255, 4.762], [1.507, 2.919, 10.982], [7.864, 6.714, 8.058], [10.074, 4.627, 2.234], [9.522, 2.104, 12.862], [9.817, 12.672, 4.372], [1.033, 4.913, 7.019], [0.159, 0.46, 2.32], [6.317, 9.811, 8.88], [10.599, 13.68, 0.058], [1.747, 3.94, 13.544], [12.679, 1.81, 4.335], [0.681, 13.414, 7.295], [2.22, 3.449, 4.889], [10.044, 9.018, 7.315], [10.115, 1.877, 3.354], [3.937, 6.931, 6.622], [11.856, 3.384, 13.866], [6.89, 0.738, 2.379], [10.17, 13.875, 8.027], [10.944, 5.44, 9.759], [5.231, 12.769, 13.013], [5.661, 2.859, 10.568], [0.113, 9.597, 7.172], [6.338, 3.434, 3.156], [1.292, 13.459, 12.816], [8.158, 4.816, 6.067], [9.656, 10.309, 2.952], [12.351, 5.818, 5.71], [12.979, 7.302, 10.016], [13.735, 11.729, 2.98], [0.477, 10.366, 10.672], [4.09, 6.216, 10.705], [9.654, 6.498, 4.458], [5.902, 3.307, 0.421], [3.833, 13.624, 4.402], [0.808, 10.791, 13.403], [2.57, 9.162, 3.207], [3.488, 2.012, 0.548], [2.249, 11.708, 5.713], [11.898, 0.185, 10.065], [11.767, 10.768, 1.17], [7.268, 13.856, 11.525], [11.792, 11.229, 6.631]]}}, "run_times": ["a learned potential's quench at 0.5 K/ps in LAMMPS, 4 melts to a run, 4 runs (399 to 401 atoms): 3,768 to 8,139 s each on 4 vCPUs (AMD EPYC, Intel Xeon).", "a learned potential's quench of 6 small cells in LAMMPS (78 atoms): 182 s on 4 vCPUs (AMD EPYC).", "r²SCAN-D3 relaxation, 6 runs (77 to 83 atoms): 154 to 567 s each on 16 vCPUs (AMD EPYC).", "r²SCAN-D3 single point, 6 runs (77 to 83 atoms): 8 to 24 s each on 16 vCPUs (AMD EPYC, Intel Xeon).", "HSE06 single point, 6 runs (77 to 83 atoms): 49 to 77 s each on 16 vCPUs (Intel Xeon)."]}